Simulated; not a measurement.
{"material": "Pnma LaYO₃(100) on I4/mmm Ba₂ZnN₂(001)", "family": "junctions of semiconductors and insulators", "design": {"substrate": "Ba2ZnN2", "film": "LaYO3", "fit": 1}, "method": "One abrupt interface between two stoichiometric slabs in vacuum, at 0 K, with the film strained to the substrate. Indices are on the axes of each space group's standard setting. Each crystal was relaxed beforehand in r²SCAN+rVV10 in VASP. The learned potential PET-MAD ranked its faces and endings, and with D3 chose the arrangement, and but for magnetic metals and some other magnets set the film's thinning and inner displacements and each slab's far face, which DFT holds as they are. r²SCAN+rVV10 in our DFT code (PAW, 480 eV, dipole correction) relaxed up to 6 Å on each side of the interface, and the same atoms of each slab alone, for up to three pairs of endings. The values are those of the pair with the highest work of separation less the cost of its two cuts, which is the potential's less what the bare slabs gain in DFT. Band edges are those of the unstrained bulk crystals in HSE06, plus any spin–orbit shift from r²SCAN in VASP, lined up by the atoms' potentials in each slab's middle, and followed to the interface along any field there.", "check_against_measurements": {"summary": "The valence offsets were compared with published measurements on 103 pairs, whatever face was measured, and the conduction offsets on 40, many of them derived from measured gaps. They were 0.91 and 0.93 eV off (root mean square). Half of the valence offsets were within 0.38 eV, but 19 missed by over 1 eV, and the worst by 3.9 eV. Sorted afterwards, those with a face that is said to be made neutral by a partly filled plane, or with a warning of a field, did no better than predicting no change, and those with a gap of over 6 eV were about 1.2 eV off. The work and the dipole are unchecked. About a fifth of the library was added after this comparison: most of its magnets, ordered alloys and semimetals, every crystal of over 24 atoms, and those with Pr, Nd or a noble gas.", "properties": {"valence offset": {"bar": "missed, with a mean error in a change of 0.92 eV, against a bar of 0.35 and 1.76 for predicting no change", "least_change_taken_as_resolved": "0.95 eV"}, "conduction offset": {"bar": "missed, with a mean error in a change of 0.70 eV, against a bar of 0.35 and 1.42 for predicting no change", "least_change_taken_as_resolved": "0.95 eV"}}}, "known_limit": "Our DFT code often warns that a k-mesh, which is shifted off Γ, lacks the crystal's symmetry. For 107 bulk crystals with that warning, the HSE06 gaps were within 0.1 eV of VASP's. Its effect on the slabs is untested.", "warnings": ["Nothing tests how far the two crystals would react in time, or whether this interface could be grown. Other faces, endings or oxygen contents can give very different values."], "caution": "Some of these results are doubtful; see the notes after them.", "substrate": {"formula": "Ba2ZnN2", "space_group": "I4/mmm", "lattice_lengths_A": [4.146, 4.146, 12.914], "face": "(001)", "cells_in_the_ending": 1, "outer_planes_before_relaxing": "BaN, Zn at 2.0 Å", "on_the_relaxed_bare_face": "each element's outermost atom lies at a depth of 0.0 Å for Ba, 0.3 Å for N and 2.1 Å for Zn", "hse06_gap_eV": 1.18, "r2scan_rvv10_gap_without_spin_orbit_coupling_eV": 0.67, "spin_orbit_coupling_included": true, "bare_ionisation_energy_eV": 1.9, "bare_electron_affinity_eV": 0.71}, "film": {"formula": "LaYO3", "space_group": "Pnma", "lattice_lengths_A": [6.075, 8.487, 5.868], "face": "(100)", "cells_in_the_ending": 1, "outer_planes_before_relaxing": "O₂, LaO at 0.8 Å, Y₂ at 1.2 Å, LaO at 1.5 Å", "on_the_relaxed_bare_face": "each element's outermost atom lies at a depth of 0.0 Å for O, 0.7 Å for La and 0.8 Å for Y", "note": "The lattice lengths are the unstrained crystal's, and the bare levels the strained film's.", "hse06_gap_eV": 6.36, "r2scan_rvv10_gap_without_spin_orbit_coupling_eV": 4.99, "spin_orbit_coupling_included": true, "bare_ionisation_energy_eV": 6.49, "bare_electron_affinity_eV": 0.13}, "fit": "2 cells of LaYO₃(100) on 6 of Ba₂ZnN₂(001), with [001] along [1-10], in 103.1 Å² and 240 atoms; the film is strained by +3.6% and −0.1% in the plane and −1.2% along its normal", "values": {"valence_offset_eV": -2.65, "conduction_offset_eV": 2.52, "work_of_separation_J_per_m2": 0.83, "shortest_distance_across_A": 2.46, "interface_dipole_eV": 1.94, "alignment": "straddling (type I), with the lower conduction edge in Ba₂ZnN₂ and the higher valence edge in Ba₂ZnN₂"}, "standard_errors": {}, "definitions": {"valence_offset_eV": "The film's valence edge less the substrate's.", "conduction_offset_eV": "The film's conduction edge less the substrate's.", "work_of_separation_J_per_m2": "The energy to part the interface into two relaxed slabs, with the film still strained.", "shortest_distance_across_A": "The shortest distance between an atom of the substrate and one of the film.", "interface_dipole_eV": "How far joining raises the film's levels against the substrate's, from where a common vacuum level puts them."}, "search": ["the learned potential PET-MAD, with D3's dispersion, relaxed 32 placings, and has a work of separation of 0.78 J/m² for this one", "Ba₂ZnN₂ ends, before relaxing and in one cell of its face, in BaN, Zn at 2.0 Å", "LaYO₃ ends, before relaxing and in one cell of its face, in O₂, LaO at 0.8 Å, Y₂ at 1.2 Å, LaO at 1.5 Å"], "other_endings": [], "bonding": "shortest distance across 2.46 Å (O–Ba, the film's atom first); contacts within 1.17 times their covalent radii and 0.7 Å of both atoms' shortest: O–Ba 9.7 per nm² at 2.46–3.09 Å, La–N 2.9 per nm² at 2.47–3.15 Å, Y–N 1.9 per nm² at 2.64–2.80 Å, Y–Ba 1.9 per nm² at 3.28–3.29 Å", "structure": {"cell_A": [[4.146, 4.146, 0.0], [-12.437, 12.437, 0.0], [0.0, 0.0, 56.0]], "symbols": "Ba N Zn N Ba Ba N Zn N Ba Ba N Zn N Ba Ba N Zn N Ba Ba N Zn N Ba Ba N Zn N Ba Ba N Zn N Ba Ba N Zn N Ba Ba N Zn N Ba Ba N Zn N Ba Ba N Zn N Ba Ba N Zn N Ba Ba N Zn N Ba Ba N Zn N Ba Ba N Zn N Ba Ba N Zn N Ba Ba N Zn N Ba Ba N Zn N Ba Ba N Zn N Ba Ba N Zn N Ba Ba N Zn N Ba Ba N Zn N Ba Ba N Zn N Ba Ba N Zn N Ba O O O La Y Y La O O O O O O La Y Y La O O O O O O La Y Y La O O O O O O La Y Y La O O O O O O La Y Y La O O O O O O La Y Y La O O O O O O La Y Y La O O O O O O La Y Y La O O O O O O La Y Y La O O O O O O La Y Y La O O O O O O La Y Y La O O O O O O La Y Y La O O O", "substrate_atoms": 120, "positions_from_the_learned_potential_A": [[-8.28, 8.29, 7.05], [-6.21, 10.36, 7.44], [-6.22, 10.36, 9.24], [-6.22, 10.37, 11.06], [-4.15, 12.44, 11.2], [-6.22, 10.36, 13.64], [-4.15, 12.44, 13.82], [-8.29, 8.29, 15.64], [-8.29, 8.29, 17.47], [-6.22, 10.36, 17.65], [-8.29, 8.29, 20.09], [-6.22, 10.36, 20.28], [-6.22, 10.36, 22.1], [-6.22, 10.36, 23.92], [-4.15, 12.44, 24.11], [-6.22, 10.39, 26.57], [-4.21, 12.44, 26.82], [-8.43, 8.55, 28.64], [-8.68, 8.83, 30.46], [-6.51, 10.69, 30.4], [-8.28, 12.44, 7.05], [-10.35, 10.36, 7.44], [-10.36, 10.36, 9.24], [-10.37, 10.37, 11.06], [-8.29, 12.44, 11.2], [-10.36, 10.36, 13.64], [-8.29, 12.44, 13.82], [-8.29, 12.44, 15.64], [-8.29, 12.44, 17.47], [-6.22, 14.51, 17.65], [-8.29, 12.44, 20.09], [-6.22, 14.51, 20.28], [-6.22, 14.51, 22.1], [-6.22, 14.51, 23.92], [-8.29, 12.44, 24.11], [-6.23, 14.47, 26.49], [-8.28, 12.4, 26.81], [-8.58, 12.41, 28.6], [-8.79, 12.46, 30.43], [-6.69, 14.63, 30.16], [-4.14, 4.14, 7.05], [-2.06, 6.22, 7.44], [-2.07, 6.22, 9.24], [-2.08, 6.22, 11.06], [-0.0, 8.29, 11.2], [-2.07, 6.22, 13.64], [-0.0, 8.29, 13.82], [-4.15, 4.15, 15.64], [-4.15, 4.15, 17.47], [-2.07, 6.22, 17.65], [-4.15, 4.15, 20.09], [-2.07, 6.22, 20.28], [-2.07, 6.22, 22.1], [-2.07, 6.22, 23.92], [-0.0, 8.29, 24.11], [-2.06, 6.25, 26.54], [-4.11, 4.14, 26.9], [-3.98, 4.16, 28.71], [-3.67, 4.04, 30.54], [-1.85, 6.02, 30.44], [-4.14, 8.29, 7.05], [-6.21, 6.22, 7.44], [-6.22, 6.22, 9.24], [-6.22, 6.22, 11.06], [-4.15, 8.29, 11.2], [-6.22, 6.22, 13.64], [-4.15, 8.29, 13.82], [-4.15, 8.29, 15.64], [-4.15, 8.29, 17.47], [-2.07, 10.36, 17.65], [-4.15, 8.29, 20.09], [-2.07, 10.36, 20.28], [-2.07, 10.36, 22.1], [-2.07, 10.36, 23.92], [-4.15, 8.29, 24.11], [-2.07, 10.35, 26.57], [-3.85, 8.27, 26.54], [-4.33, 8.35, 28.28], [-5.24, 8.61, 29.76], [-2.42, 10.66, 30.55], [-12.43, 12.44, 7.05], [-10.35, 14.51, 7.44], [-10.36, 14.51, 9.24], [2.07, 2.08, 11.06], [4.14, 4.14, 11.2], [2.07, 2.07, 13.64], [4.15, 4.15, 13.82], [0.0, 0.0, 15.64], [0.0, 0.0, 17.47], [2.07, 2.07, 17.65], [0.0, 0.0, 20.09], [2.07, 2.07, 20.28], [2.07, 2.07, 22.1], [2.07, 2.07, 23.92], [4.15, 4.15, 24.11], [-10.36, 14.51, 26.49], [-8.3, 16.55, 26.65], [-0.01, 0.1, 28.44], [-0.01, 0.2, 30.27], [1.94, 2.11, 30.35], [0.01, 4.14, 7.05], [-2.06, 2.07, 7.44], [-2.07, 2.07, 9.24], [-2.08, 2.08, 11.06], [-0.0, 4.14, 11.2], [-2.07, 2.07, 13.64], [-0.0, 4.15, 13.82], [-0.0, 4.15, 15.64], [-0.0, 4.15, 17.47], [2.07, 6.22, 17.65], [0.0, 4.15, 20.09], [2.07, 6.22, 20.28], [-2.07, 2.07, 22.1], [-2.07, 2.07, 23.92], [-0.0, 4.15, 24.11], [2.04, 6.22, 26.48], [0.06, 4.08, 26.74], [-0.09, 3.99, 28.54], [-0.17, 4.0, 30.38], [2.05, 5.93, 30.16], [-0.39, 3.05, 48.95], [-3.3, 5.96, 48.95], [0.31, 6.66, 48.46], [1.74, 1.87, 48.27], [-0.62, 8.7, 48.14], [2.35, 5.73, 48.14], [-1.29, 5.06, 48.05], [0.15, 0.28, 47.94], [1.63, 3.89, 46.96], [-8.68, 14.2, 46.96], [-1.5, 2.57, 46.29], [-3.79, 4.86, 46.29], [-0.81, 5.54, 45.62], [3.74, 3.87, 45.52], [-2.86, 6.59, 45.22], [0.23, 3.5, 45.22], [0.82, 7.18, 44.88], [1.27, 1.41, 44.97], [1.94, 4.23, 43.98], [-8.33, 14.52, 43.99], [-1.08, 3.12, 43.4], [-3.24, 5.27, 43.4], [0.2, 6.56, 42.54], [1.87, 2.01, 42.48], [-0.81, 8.65, 42.19], [2.3, 5.54, 42.19], [-1.42, 4.93, 41.91], [0.24, 0.38, 41.85], [1.52, 3.82, 40.99], [-8.75, 14.11, 40.98], [-1.49, 2.7, 40.41], [-3.66, 4.86, 40.4], [-0.79, 5.56, 39.54], [3.76, 3.89, 39.48], [-2.88, 6.58, 39.19], [0.22, 3.47, 39.19], [0.83, 7.19, 38.91], [1.24, 1.37, 38.84], [1.94, 4.23, 37.98], [-8.33, 14.52, 37.99], [-1.08, 3.12, 37.4], [-3.24, 5.27, 37.4], [0.23, 6.59, 36.49], [1.89, 2.01, 36.38], [-0.78, 8.62, 36.28], [2.3, 5.56, 36.04], [-1.35, 4.86, 35.89], [0.2, 0.35, 35.59], [1.1, 3.93, 35.11], [-8.67, 13.69, 35.1], [-1.55, 3.01, 34.37], [-3.92, 5.03, 34.37], [-1.11, 5.63, 33.09], [4.03, 4.19, 33.0], [-3.05, 6.82, 33.38], [0.26, 3.77, 33.02], [0.49, 7.44, 32.88], [1.52, 1.72, 32.79], [1.92, 5.1, 32.48], [-7.53, 14.53, 32.46], [-6.61, 9.27, 48.95], [-9.52, 12.18, 48.95], [-5.91, 12.88, 48.46], [-4.48, 8.09, 48.27], [-6.84, 14.92, 48.14], [-3.87, 11.95, 48.14], [-7.51, 11.28, 48.05], [-6.07, 6.5, 47.94], [-4.59, 10.11, 46.96], [-2.47, 7.98, 46.96], [-7.72, 8.79, 46.29], [-10.01, 11.07, 46.29], [-7.03, 11.76, 45.62], [-2.48, 10.09, 45.52], [-9.07, 12.81, 45.22], [-5.99, 9.72, 45.22], [-5.4, 13.4, 44.88], [-4.94, 7.63, 44.97], [-4.28, 10.45, 43.98], [-2.11, 8.3, 43.99], [-7.3, 9.33, 43.4], [-9.46, 11.49, 43.4], [-6.02, 12.77, 42.54], [-4.35, 8.23, 42.48], [-7.03, 14.87, 42.19], [-3.92, 11.76, 42.19], [-7.64, 11.15, 41.91], [-5.97, 6.6, 41.85], [-4.7, 10.04, 40.99], [-2.53, 7.89, 40.98], [-7.71, 8.92, 40.41], [-9.88, 11.08, 40.4], [-7.01, 11.78, 39.54], [-2.46, 10.11, 39.48], [-9.1, 12.79, 39.19], [-6.0, 9.69, 39.19], [-5.39, 13.41, 38.91], [-4.98, 7.59, 38.84], [-4.28, 10.45, 37.98], [-2.11, 8.3, 37.99], [-7.3, 9.33, 37.4], [-9.46, 11.49, 37.4], [-5.99, 12.79, 36.48], [-4.37, 8.2, 36.63], [-7.02, 14.87, 36.03], [-3.94, 11.8, 36.27], [-7.72, 11.21, 35.85], [-5.99, 6.57, 36.07], [-4.7, 9.98, 35.14], [-2.57, 7.82, 35.16], [-7.54, 8.8, 34.42], [-9.61, 11.05, 34.35], [-6.94, 11.51, 33.15], [-2.4, 10.11, 33.83], [-8.82, 12.83, 32.98], [-5.74, 9.54, 33.36], [-5.14, 13.08, 32.88], [-5.09, 7.49, 32.9], [-4.2, 10.79, 32.45], [-1.91, 8.35, 32.36]], "relaxed_positions_A": [[-8.28, 8.29, 7.05], [-6.21, 10.36, 7.44], [-6.22, 10.36, 9.24], [-6.22, 10.37, 11.06], [-4.15, 12.44, 11.2], [-6.22, 10.36, 13.64], [-4.15, 12.44, 13.82], [-8.29, 8.29, 15.64], [-8.29, 8.29, 17.47], [-6.22, 10.36, 17.65], [-8.29, 8.29, 20.09], [-6.22, 10.36, 20.28], [-6.22, 10.36, 22.1], [-6.22, 10.36, 23.92], [-4.15, 12.44, 24.11], [-6.21, 10.37, 26.62], [-4.19, 12.45, 26.88], [-8.42, 8.54, 28.7], [-8.63, 8.8, 30.53], [-6.51, 10.7, 30.46], [-8.28, 12.44, 7.05], [-10.35, 10.36, 7.44], [-10.36, 10.36, 9.24], [-10.37, 10.37, 11.06], [-8.29, 12.44, 11.2], [-10.36, 10.36, 13.64], [-8.29, 12.44, 13.82], [-8.29, 12.44, 15.64], [-8.29, 12.44, 17.47], [-6.22, 14.51, 17.65], [-8.29, 12.44, 20.09], [-6.22, 14.51, 20.28], [-6.22, 14.51, 22.1], [-6.22, 14.51, 23.92], [-8.29, 12.44, 24.11], [-6.23, 14.48, 26.51], [-8.31, 12.42, 26.83], [-8.56, 12.43, 28.63], [-8.72, 12.46, 30.47], [-6.67, 14.66, 30.24], [-4.14, 4.14, 7.05], [-2.06, 6.22, 7.44], [-2.07, 6.22, 9.24], [-2.08, 6.22, 11.06], [-0.0, 8.29, 11.2], [-2.07, 6.22, 13.64], [0.0, 8.29, 13.82], [-4.15, 4.15, 15.64], [-4.15, 4.15, 17.47], [-2.07, 6.22, 17.65], [-4.15, 4.15, 20.09], [-2.07, 6.22, 20.28], [-2.07, 6.22, 22.1], [-2.07, 6.22, 23.92], [0.0, 8.29, 24.11], [-2.07, 6.26, 26.56], [-4.13, 4.14, 26.97], [-3.98, 4.16, 28.79], [-3.65, 4.04, 30.61], [-1.81, 6.04, 30.48], [-4.14, 8.29, 7.05], [-6.21, 6.22, 7.44], [-6.22, 6.22, 9.24], [-6.22, 6.22, 11.06], [-4.15, 8.29, 11.2], [-6.22, 6.22, 13.64], [-4.15, 8.29, 13.82], [-4.15, 8.29, 15.64], [-4.15, 8.29, 17.47], [-2.07, 10.36, 17.65], [-4.15, 8.29, 20.09], [-2.07, 10.36, 20.28], [-2.07, 10.36, 22.1], [-2.07, 10.36, 23.92], [-4.15, 8.29, 24.11], [-2.07, 10.36, 26.61], [-3.92, 8.26, 26.55], [-4.28, 8.33, 28.33], [-5.08, 8.62, 29.87], [-2.43, 10.61, 30.6], [-12.43, 12.44, 7.05], [-10.35, 14.51, 7.44], [-10.36, 14.51, 9.24], [2.07, 2.08, 11.06], [4.14, 4.14, 11.2], [2.07, 2.07, 13.64], [4.15, 4.15, 13.82], [0.0, 0.0, 15.64], [0.0, 0.0, 17.47], [2.07, 2.07, 17.65], [0.0, 0.0, 20.09], [2.07, 2.07, 20.28], [2.07, 2.07, 22.1], [2.07, 2.07, 23.92], [4.15, 4.15, 24.11], [-10.37, 14.52, 26.52], [-8.33, 16.54, 26.58], [-0.0, 0.09, 28.36], [0.05, 0.22, 30.14], [1.97, 2.13, 30.47], [0.01, 4.14, 7.05], [-2.06, 2.07, 7.44], [-2.07, 2.07, 9.24], [-2.08, 2.08, 11.06], [-0.0, 4.14, 11.2], [-2.07, 2.07, 13.64], [0.0, 4.15, 13.82], [0.0, 4.15, 15.64], [0.0, 4.15, 17.47], [2.07, 6.22, 17.65], [0.0, 4.15, 20.09], [2.07, 6.22, 20.28], [-2.07, 2.07, 22.1], [-2.07, 2.07, 23.92], [0.0, 4.15, 24.11], [2.03, 6.23, 26.51], [0.03, 4.09, 26.75], [-0.06, 4.01, 28.56], [-0.12, 4.01, 30.39], [2.13, 5.93, 30.29], [-0.4, 3.05, 49.03], [-3.31, 5.95, 49.03], [0.3, 6.65, 48.54], [1.73, 1.86, 48.35], [-0.62, 8.69, 48.22], [2.34, 5.73, 48.22], [-1.3, 5.05, 48.14], [0.15, 0.28, 48.02], [1.62, 3.88, 47.04], [-8.69, 14.19, 47.04], [-1.51, 2.56, 46.37], [-3.79, 4.85, 46.37], [-0.81, 5.54, 45.7], [3.74, 3.86, 45.6], [-2.86, 6.58, 45.3], [0.23, 3.49, 45.3], [0.82, 7.17, 44.96], [1.27, 1.4, 45.05], [1.94, 4.22, 44.06], [-8.33, 14.51, 44.07], [-1.08, 3.11, 43.48], [-3.25, 5.27, 43.48], [0.2, 6.55, 42.62], [1.87, 2.0, 42.56], [-0.82, 8.64, 42.27], [2.3, 5.53, 42.27], [-1.42, 4.92, 41.99], [0.24, 0.37, 41.93], [1.52, 3.82, 41.07], [-8.75, 14.1, 41.06], [-1.49, 2.7, 40.49], [-3.66, 4.85, 40.48], [-0.79, 5.56, 39.62], [3.76, 3.89, 39.56], [-2.88, 6.57, 39.27], [0.22, 3.46, 39.28], [0.83, 7.18, 38.99], [1.24, 1.37, 38.92], [1.94, 4.22, 38.06], [-8.33, 14.51, 38.07], [-1.08, 3.11, 37.48], [-3.25, 5.27, 37.48], [0.22, 6.57, 36.55], [1.88, 2.01, 36.49], [-0.78, 8.61, 36.36], [2.29, 5.56, 36.15], [-1.37, 4.86, 35.95], [0.2, 0.35, 35.73], [1.14, 3.91, 35.19], [-8.68, 13.77, 35.15], [-1.52, 2.96, 34.45], [-3.88, 5.01, 34.46], [-1.08, 5.6, 33.2], [4.02, 4.11, 33.28], [-3.04, 6.8, 33.43], [0.28, 3.71, 33.14], [0.48, 7.42, 32.96], [1.48, 1.65, 32.9], [1.98, 4.96, 32.56], [-7.58, 14.53, 32.53], [-6.62, 9.26, 49.03], [-9.52, 12.17, 49.03], [-5.91, 12.87, 48.54], [-4.49, 8.08, 48.35], [-6.84, 14.91, 48.22], [-3.87, 11.95, 48.22], [-7.51, 11.27, 48.14], [-6.07, 6.49, 48.02], [-4.6, 10.1, 47.04], [-2.47, 7.97, 47.04], [-7.72, 8.78, 46.37], [-10.01, 11.07, 46.37], [-7.03, 11.76, 45.7], [-2.48, 10.08, 45.6], [-9.08, 12.8, 45.3], [-5.99, 9.71, 45.3], [-5.4, 13.39, 44.96], [-4.95, 7.62, 45.05], [-4.28, 10.44, 44.06], [-2.11, 8.29, 44.07], [-7.3, 9.33, 43.48], [-9.46, 11.48, 43.48], [-6.02, 12.77, 42.62], [-4.35, 8.22, 42.56], [-7.03, 14.86, 42.27], [-3.92, 11.75, 42.27], [-7.64, 11.14, 41.99], [-5.98, 6.59, 41.93], [-4.7, 10.03, 41.07], [-2.53, 7.88, 41.06], [-7.71, 8.92, 40.49], [-9.88, 11.07, 40.48], [-7.01, 11.77, 39.62], [-2.46, 10.1, 39.56], [-9.1, 12.79, 39.27], [-6.0, 9.68, 39.28], [-5.39, 13.4, 38.99], [-4.98, 7.59, 38.92], [-4.28, 10.44, 38.06], [-2.11, 8.29, 38.07], [-7.3, 9.33, 37.48], [-9.46, 11.48, 37.48], [-6.0, 12.78, 36.53], [-4.37, 8.19, 36.7], [-7.01, 14.85, 36.15], [-3.95, 11.79, 36.34], [-7.72, 11.19, 35.92], [-6.0, 6.56, 36.14], [-4.73, 9.99, 35.22], [-2.55, 7.79, 35.22], [-7.56, 8.8, 34.5], [-9.64, 11.08, 34.43], [-6.96, 11.51, 33.24], [-2.4, 10.1, 33.9], [-8.85, 12.83, 33.08], [-5.75, 9.54, 33.43], [-5.16, 13.07, 32.95], [-5.08, 7.5, 33.02], [-4.21, 10.79, 32.53], [-1.9, 8.33, 32.45]], "largest_force_eV_per_A": 0.041}, "notes_on_the_results": {"warnings": ["The slab of Ba₂ZnN₂ carries a field, by which its levels are put 0.15 eV lower at the interface than in its middle. The values are less sure for that.", "Alone, the slab of Ba₂ZnN₂ has states deep in its gap, as a face that isn't fully reconstructed does. Its bare levels, the dipole and the work may therefore be far from a real surface's, and so may the line-up where the crystals hardly bond."]}, "run_times": ["structure search with the learned potential PET-MAD and D3 (240 atoms): 759 s on 16 vCPUs (AMD EPYC).", "r²SCAN+rVV10 potentials and edges of a bulk crystal in our DFT code, 2 runs (5 to 20 atoms): 5 to 8 s each on 16 vCPUs (AMD EPYC).", "HSE06 band edges of a bulk crystal in our DFT code (5 atoms): 9 s on 16 vCPUs (Intel Xeon).", "HSE06 band edges of a bulk crystal in our DFT code (20 atoms): 29 s on 60 vCPUs (AMD EPYC).", "r²SCAN+rVV10 relaxation of a slab in our DFT code, 3 runs (240 atoms): 1,867 to 5,157 s each on 60 vCPUs (Intel Xeon).", "r²SCAN+rVV10 single point of a slab in our DFT code (240 atoms): 1,219 s on 60 vCPUs (Intel Xeon).", "r²SCAN+rVV10 relaxation of a slab in our DFT code (120 atoms): 3,469 s on 16 vCPUs (Intel Xeon).", "r²SCAN+rVV10 single point of a slab in our DFT code (120 atoms): 699 s on 16 vCPUs (AMD EPYC).", "r²SCAN+rVV10 relaxation of a slab in our DFT code (120 atoms): 173 s on 16 vCPUs (Intel Xeon).", "r²SCAN+rVV10 single point of a slab in our DFT code (120 atoms): 73 s on 16 vCPUs (AMD EPYC)."]}